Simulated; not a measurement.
{"formula": "Ra2LaAg5S6", "space_group": "C2/m", "property": "orbital make-up of the electronic states", "method": {"name": "r²SCAN+rVV10, with Löwdin's projections of the states", "program": "our DFT code", "known_error": "In our tests on 61 crystals, our DFT code and VASP agreed within 0.05 eV on a centre and 1 point on a share nine times in ten, but another choice of orbitals often changes a share by 10 to 60% of itself, and typically moves a centre by 0.1 eV, or by 0.3 for an early metal's d and 0.7 for a metal's p."}, "notes": ["Our DFT code projects the states on free atoms' orbitals, made orthogonal by Löwdin's method, and our own script averages over energy, so counts and shares are approximate.", "A shell's centre is the mean energy of the middle 80% of its filled states, over all its element's atoms, and its marks are the means around their 10% and 90% points. Its count includes its share of the bonds, so a formally empty shell has one too.", "Energies are from the valence-band top, and states are counted down to −12 eV, or −17 for La 5d and S 3p. A shell may have gaps between its marks, so its centre is a mean and needn't be a level. Weight in a distant band can pull a mark far out, and the centre too.", "The shares of the highest filled and the lowest empty state are means over any states that are degenerate with them. Those within 0.3 eV can differ, since a flatter band nearby can outweigh that state.", "The rest of the states lies in shells that aren't named, such as most elements' outer s, or in no orbital, as between the atoms. Most metals' empty p shells aren't projected on, so their neighbours' counts and shares take in part of that weight.", "The empty d shell of Ra is projected on for the shares, and not for the counts.", "The d shells of Ra and La are wide enough to take in part of the neighbours' states, so their weight in the filled states can be too high.", "The f shell of La is empty in the free atom, so its count is mixed in from other states, and its weight in the filled states depends much on the projection.", "The values leave out spin–orbit coupling.", "The remaining notes are on the crystal's structure and ground state.", "Nearly all the compounds of Ra from which the hull is built are copies of like elements' compounds, so a missing competing phase is likelier than usual.", "r²SCAN+rVV10 puts Cu's and Ag's filled d levels too high, so such a compound's gap is typically 0.6 to 1.1 eV too narrow, and can close."], "values": {"filled_shells": {"Ag 4d": {"electrons_per_atom": 9.8, "centre_eV": -3.61, "lower_mark_eV": -4.8, "upper_mark_eV": -1.8}, "La 5d": {"electrons_per_atom": 1.9, "centre_eV": null, "lower_mark_eV": null, "upper_mark_eV": -1.4}, "La 4f": {"electrons_per_atom": 0.2, "centre_eV": -1.53, "lower_mark_eV": -3.7, "upper_mark_eV": -0.6}, "S 3p": {"electrons_per_atom": 5.1, "centre_eV": -2.53, "lower_mark_eV": -4.8, "upper_mark_eV": -0.7}}, "shares_within_0.3_eV_of_the_valence_band_top_percent": {"S 3p": 64, "Ag 4d": 30, "Ra 6d": 2, "La 5d": 1, "La 4f": 1, "the rest": 3}, "shares_within_0.3_eV_of_the_conduction_band_bottom_percent": {"La 5d": 44, "Ra 6d": 25, "S 3p": 8, "Ag 4d": 3, "La 4f": 2, "the rest": 18}, "shares_of_the_highest_filled_state_percent": {"S 3p": 66, "Ag 4d": 29, "Ra 6d": 1, "La 4f": 1, "the rest": 2}, "shares_of_the_lowest_empty_state_percent": {"La 5d": 52, "Ra 6d": 30, "S 3p": 5, "Ag 4d": 1, "the rest": 11}}, "structure": {"cell": {"a": 14.051, "b": 4.318, "c": 11.159, "beta": 93.17}, "sites": [["Ag", "2a", 0, 0, 0], ["Ag", "4i", 0.0252, 0, 0.2537], ["Ag", "4i", 0.3633, 0, 0.0358], ["Ra", "4i", 0.2477, 0, 0.7152], ["La", "2d", 0, 0.5, 0.5], ["S", "4i", 0.1318, 0, 0.4492], ["S", "4i", 0.1598, 0, 0.0907], ["S", "4i", 0.4231, 0, 0.2551]], "relaxed_in": "r²SCAN+rVV10", "starting_structure": "a guess, made by putting other elements into another crystal's structure, with its cell estimated from like compounds, by learned potentials and a fit to DFT's volumes"}, "ground_state": {"method": "r²SCAN+rVV10", "program": "our DFT code", "energy_above_hull_meV_per_atom": 0, "magnetic_order": "none"}, "notes_on_the_results": {"notes": ["Part of La 5d lies far down, among the s bands, which pull its lower mark down to −12.2 eV, and can pull its centre too, which comes out at −3.73 eV, so neither is given as a value."]}, "run_times": {"this_property": ["Our DFT code, r²SCAN+rVV10 single point with density of states, 2 runs (14 atoms, 108 k-points, 980-point k-mesh for the density of states): 2.4 to 2.5 min each on 16 vCPUs (Intel Xeon).", "Of these, the runs added for the analysis of the shells (methods run: r²SCAN+rVV10) used 38 vCPU-minutes.", "Of these, the runs added for the analysis of the band edges (methods run: r²SCAN+rVV10) used 40 vCPU-minutes.", "A calculation may also rest on runs that weren't added for it."]}}